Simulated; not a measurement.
{"material": "amorphous Si₅₈Y₃₇Ti₅ oxide", "family": "silicate, aluminate and oxynitride glasses", "design": {"Al": 0, "Mg": 0, "Sr": 0, "La": 0, "Y": 37, "Sc": 0, "Ta": 0, "Ti": 5, "nitrogen": 0}, "nominal_atomic_percent": {"Si": 20.6, "Y": 13.14, "Ti": 1.78, "O": 64.48}, "method": "One small cell of this glass, which a learned potential quenched from the melt. r²SCAN in the DFT code relaxed the atoms without spin, in a cell whose volume the potential had set, and HSE06 was run on the result. A gap lies between a cell's highest filled and lowest empty levels at Γ, so tail and defect states count. The formation energy is from the elements' crystals and O₂ and N₂ molecules, with no correction. The quench is many orders of magnitude faster than any real melt's, and the glass has no hydrogen or pores, so a deposited film may be denser or lighter. This composition may crystallise or unmix when it is really melted.", "check_against_measurements": "None of these values has been checked against measurements.", "atoms_in_the_cell": {"O": 54, "Si": 17, "Ti": 1, "Y": 12}, "shows_crystalline_order": false, "formation_energy_ev_per_atom": -3.262, "r2scan_gap_ev": 3.805, "hse06_gap_ev": 5.168, "relaxation": {"converged": true, "steps": 15, "energy_change_ev": -0.222, "largest_force_left_ev_per_angstrom": 0.024}, "structure_from_the_learned_potential": {"cubic_cell_side_angstrom": 10.551, "positions_angstrom": {"O": [[1.299, 4.071, 7.416], [0.506, 6.773, 1.736], [0.924, 1.944, 1.026], [8.795, 7.799, 2.9], [3.123, 2.504, 8.073], [2.096, 6.8, 10.107], [8.98, 9.035, 5.2], [7.823, 2.945, 1.337], [10.188, 3.904, 2.127], [4.131, 6.48, 4.547], [6.454, 8.175, 1.084], [5.551, 1.423, 7.98], [3.915, 0.511, 2.462], [3.595, 5.178, 7.562], [9.484, 4.132, 10.129], [7.786, 2.548, 4.335], [8.349, 7.895, 7.403], [3.213, 3.572, 5.544], [1.929, 4.572, 1.085], [4.711, 8.602, 3.208], [1.012, 4.741, 4.489], [6.005, 0.284, 0.93], [5.47, 5.346, 0.573], [3.063, 6.781, 2.118], [3.393, 10.523, 8.397], [5.351, 7.252, 7.796], [3.884, 10.465, 4.933], [1.218, 2.035, 5.369], [6.366, 0.084, 3.639], [4.014, 9.122, 0.274], [2.69, 8.238, 6.96], [0.896, 9.86, 5.635], [0.302, 8.123, 8.579], [9.376, 0.839, 6.359], [9.793, 5.808, 8.178], [6.108, 9.218, 9.314], [5.203, 2.679, 1.853], [10.061, 0.386, 3.719], [8.499, 5.225, 4.557], [6.877, 9.964, 6.491], [1.003, 9.805, 0.86], [6.747, 7.562, 5.284], [0.647, 7.144, 5.842], [2.01, 2.807, 3.115], [6.524, 3.97, 5.979], [7.341, 5.086, 8.743], [6.275, 4.744, 3.442], [2.25, 8.374, 4.14], [9.263, 0.28, 0.89], [0.479, 0.705, 9.295], [4.015, 1.596, 10.355], [8.005, 5.415, 1.506], [8.676, 7.504, 9.939], [8.949, 3.153, 7.751]], "Si": [[0.213, 0.626, 0.34], [1.152, 3.35, 1.798], [8.921, 4.146, 1.097], [4.735, 1.288, 1.225], [1.803, 3.405, 4.685], [1.906, 6.243, 1.079], [4.128, 1.392, 8.722], [3.513, 7.483, 3.491], [7.684, 8.613, 6.091], [7.357, 4.105, 4.569], [5.603, 9.333, 0.284], [4.835, 10.206, 3.659], [1.665, 8.379, 5.718], [2.893, 3.801, 7.152], [9.407, 7.416, 8.506], [8.818, 4.507, 8.65], [9.884, 10.359, 5.229]], "Ti": [[6.231, 4.201, 1.621]], "Y": [[6.82, 7.105, 3.028], [9.643, 8.439, 1.128], [0.325, 2.019, 7.513], [6.425, 6.836, 9.663], [1.56, 6.293, 7.873], [5.315, 5.844, 6.237], [2.188, 9.141, 9.656], [4.942, 9.324, 7.371], [1.918, 0.507, 3.844], [8.021, 1.078, 2.642], [10.221, 6.303, 3.942], [7.299, 1.822, 6.614]]}}, "structure_relaxed_by_dft": {"cubic_cell_side_angstrom": 10.551, "positions_angstrom": {"O": [[1.292, 4.092, 7.346], [0.415, 6.73, 1.679], [0.958, 1.867, 1.126], [8.729, 7.742, 2.935], [3.018, 2.416, 7.956], [2.101, 6.774, 10.104], [9.007, 9.029, 5.212], [7.827, 2.953, 1.431], [10.21, 3.843, 2.174], [4.2, 6.502, 4.463], [6.656, 8.398, 1.072], [5.475, 1.38, 7.939], [3.897, 0.579, 2.319], [3.614, 5.134, 7.597], [9.508, 4.095, 10.193], [7.749, 2.445, 4.433], [8.323, 7.835, 7.371], [3.258, 3.632, 5.526], [1.897, 4.553, 1.04], [4.619, 8.628, 3.11], [1.158, 4.842, 4.374], [6.008, 0.425, 0.799], [5.585, 5.707, 1.041], [2.971, 6.784, 2.1], [3.36, 10.45, 8.389], [5.384, 7.206, 7.802], [3.796, 10.533, 4.772], [1.225, 2.122, 5.324], [6.307, 0.038, 3.521], [4.127, 9.094, 0.234], [2.725, 8.187, 6.917], [0.924, 9.881, 5.646], [0.285, 8.103, 8.581], [9.392, 0.834, 6.388], [9.772, 5.767, 8.211], [6.193, 9.233, 9.255], [5.173, 2.807, 1.697], [10.059, 0.386, 3.75], [8.658, 5.037, 4.683], [6.875, 9.933, 6.442], [0.976, 9.759, 0.85], [6.764, 7.534, 5.236], [0.61, 7.158, 5.871], [2.087, 2.836, 3.099], [6.593, 3.951, 6.092], [7.319, 5.025, 8.918], [6.36, 4.728, 3.584], [2.196, 8.318, 4.138], [9.259, 0.274, 0.928], [0.466, 0.773, 9.339], [3.927, 1.622, 10.27], [8.052, 5.394, 1.554], [8.627, 7.465, 9.898], [8.95, 3.128, 7.831]], "Si": [[0.205, 0.595, 0.369], [1.169, 3.333, 1.804], [8.947, 4.119, 1.162], [4.721, 1.394, 1.112], [1.866, 3.475, 4.647], [1.836, 6.222, 1.065], [4.039, 1.346, 8.656], [3.463, 7.481, 3.463], [7.694, 8.579, 6.059], [7.428, 4.028, 4.686], [5.707, 9.436, 0.221], [4.759, 10.243, 3.513], [1.654, 8.371, 5.721], [2.884, 3.798, 7.122], [9.395, 7.389, 8.487], [8.802, 4.483, 8.739], [9.905, 10.355, 5.257]], "Ti": [[6.293, 4.294, 1.772]], "Y": [[6.69, 7.166, 2.952], [9.498, 8.393, 1.118], [0.339, 2.034, 7.523], [6.428, 6.854, 9.705], [1.548, 6.281, 7.866], [5.305, 5.819, 6.207], [2.226, 9.087, 9.736], [4.98, 9.281, 7.39], [1.877, 0.58, 3.778], [8.001, 1.073, 2.648], [10.18, 6.295, 3.957], [7.291, 1.783, 6.697]]}}, "run_times": ["a learned potential's quench at 7 K/ps in LAMMPS, 4 melts to a run, 4 runs (397 atoms): 3,460 to 4,140 s each on 4 vCPUs (AMD EPYC).", "a learned potential's quench of 6 small cells in LAMMPS (79 atoms): 236 s on 4 vCPUs (AMD EPYC).", "r²SCAN relaxation, 6 runs (79 to 84 atoms): 36 to 75 s each on 16 vCPUs (AMD EPYC, Intel Xeon).", "r²SCAN single point, 6 runs (79 to 84 atoms): 6 to 13 s each on 16 vCPUs (AMD EPYC).", "HSE06 single point, 6 runs (79 to 84 atoms): 13 to 25 s each on 16 vCPUs (AMD EPYC, Intel Xeon)."]}